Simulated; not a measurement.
{"film": "amorphous In–Ga–Zn oxide (In:Ga:Zn = 1:3:6)", "defect": "one added O", "series": "Added O atoms in amorphous In–Ga–Zn oxide (In:Ga:Zn = 1:3:6), from site to site", "method": "Plane-wave PAW DFT in our DFT code, at the one k-point (¼, ¼, ¼) and at the film's own fixed lattice. r²SCAN found the structures, with the middle of a smooth cutoff at 330 eV in the searches and then at 540 eV. HSE06, DD-PBE0 and HISS are single points at those structures, at 510 eV. DD-PBE0 has 1/ε∞ = 0.288 of exact exchange, by the film's calculated ε∞, and HISS is a double range-separated hybrid. An even number of electrons was relaxed without spin, and then tested for a lower magnetic state in r²SCAN, but in the hybrids only at a peroxide's saddles with a narrow gap. \"HSE06, relaxed\" is no single point, but has each structure converged again in HSE06. At each charge DFT relaxed starting structures about the site. Where a first round of those gave a form of the wanted sort, with an even number of electrons, a learned potential proposed more. The lowest form of that sort was taken, which needn't be the lowest in the cell. Where hops were searched, it then settled, step by step, into any lower minimum that it reaches with its charge kept, either over less than 0.2 eV or, if that minimum is no hop away, by a way no higher than its lowest hop. The film wasn't annealed about it. At −2 the added O is an oxide ion like the rest, and is taken to be the one that is left over when all O are matched to the perfect film's sites by the least movement. At 0 two O are bonded, as a peroxide. The first starts lay within about 3.5 Å of the chosen O, and were followed wherever they relaxed to. The charge −1, which has one hole within 4.2 Å of the added O, was searched from their forms. A single hole counts as trapped if two atoms have at least 0.45 of its spin in r²SCAN, by Hirshfeld's moments. r²SCAN tends to spread a hole, and to distort the film too little about it. It may find none where a hybrid would, and the hybrids' single points may bind one too weakly. That, or a missed form, would make the correlation energy U too low. So a hole was also relaxed in HSE06 directly, with the metals pushed back from one O near the defect, and the spin set there. It began from r²SCAN's lowest minimum, or from the form with no hole, and r²SCAN's starts may include its result. In \"HSE06, relaxed\", levels and comparisons between sites take the lower of the two forms, unless that hole went over 4.2 Å away. Where it's over 0.1 eV the lower, those comparisons leave out the other methods' values that involve this charge, as a film's means always do. They leave out those values in every method where HSE06's hole didn't stay at the defect, and r²SCAN's lies over 0.2 eV above one that spread or went elsewhere. A hop moves the defect by over 1.5 Å, or changes which anions are bonded to each other. It keeps its charge all the way, and in r²SCAN has a barrier back of at least 0.15 eV. Ways on which the charge leaves for a band weren't aimed at, and don't count. An oxide ion often moves by pushing on the next, so any O within 3 Å of it may make that move. But where the spare's own place moves no more than 1.5 Å, it's called a rearrangement, and isn't ranked among the ion's hops. A peroxide's paths were searched without spin, so a lower one on which its two holes part would be missed. A hop's barrier is r²SCAN's highest saddle over the start, with no zero-point energy or correction for images. Where it has several, those within 0.1 eV of that one were tested too, and some lower ones, as where its prefactor is large. So was every saddle at which a peroxide's bond is over 1.6 Å long, or shared with a third O, as the hybrids raise those. Its rate adds the waiting time over any of them that lengthens the wait by a quarter or more in some method. An untested one may still be the slowest. A rate is along that one way, and counts no time in any minimum but the start. A hop's end may fall further. A single hop may be undone, so these aren't the activation energies of diffusion. Climbing-image nudged elastic bands (NEBs) ran towards the likeliest neighbouring minima. A saddle was sought at each hump, and any that converged was relaxed down both sides, until saddles, or NEBs with no hump, joined the two ends, or a few rounds had run. The lowest hops found are given, with each sort of end in turn. Rates are from harmonic transition-state theory with quantum modes and no thermal expansion, times Skodje and Truhlar's tunnelling factor for a parabolic barrier. A prefactor is one saddle's rate divided by exp(−barrier/kT), so it includes the zero-point energy, which the barrier leaves out. Every method's rate has r²SCAN's prefactor, in which any other mode within 15 cm⁻¹ of zero counts as 15. The modes are the whole cell's, at the lower cutoff. Structures and charges are r²SCAN's. A way that was still unjoined after a few rounds of NEBs was dropped, unless those put it under every joined hop, in which case more were run. In, Ga and Zn count as bonded to O, F or N within 2.65, 2.35 and 2.5 Å, and to Cl within 0.35 more. Two anions are bonded within 2.1 Å, or 2.3 with Cl. A metal's count of O leaves out an added O₂. Its bond to O is broken or made if it passes that length by 0.15 Å on both sides.", "film's_making": "The film is modelled by 8 cubic, periodic and stoichiometric cells of 154 atoms, with no surface and no hydrogen of their own. A learned potential cooled each from a melt, at 10 K/ps from 1,900 to 700 K, at no pressure. r²SCAN relaxed the cells to zero pressure, though a cube keeps a shear stress of about 1 GPa, and aged them: it put a vacancy (neutral, and +2) or a proton at each O, or a hydride beside each metal atom, relaxed, undid that and relaxed again, and kept any form that was over 0.04 eV lower with no O–O or metal–metal bond. A wider search can still find lower ones. A sputtered or ALD film isn't made so, and its structure may differ.", "known_errors": "At 14 sites of seven such defects in two compositions, r²SCAN's search was repeated with about twice the starts and paths. Two, of F and Cl in an O's place, found lower starts and hadn't ended. Of the others' 14 lowest barriers, eight stayed within 0.05 eV, and six fell, by 3 to 23%, so a lower hop is often missed. Converged again in cells four times as large, in r²SCAN at the lower cutoff, 13 barriers moved by 0.06 eV (root mean square; 4% of their mean), and one of them by about 20%. Another, which moves 26 atoms, didn't converge there. At the same structures, 94 r²SCAN barriers, none of them O₂'s, differed in VASP by 0.05 eV (root mean square; 4% of their mean), and the oxide ion's by 9%. Against the RPA at the same structures, 131 barriers of F, Cl, N₂ and the oxide ion differed by 8% in r²SCAN, 4% in HSE06, 5% in DD-PBE0 and 14% in HISS (root mean squares, over their mean of 1.3 eV). But 31 of a peroxide were on average 5% under the RPA's in r²SCAN, and 28% over it in HSE06, 33% in DD-PBE0 and 55% in HISS. These defects' prefactors weren't tested, and nor was the harmonic approximation.", "lab_check": "We know of no measured barrier or rate that is surely this defect's, so these values are unchecked.", "cell": {"atoms": "In7 Ga21 Zn42 O84", "side_Å": 12.47, "film's_density_g/cm³": 5.44}, "site": "cell 4, site 70, an O that was chosen at random, apart from its cell's others", "charges": [{"charge": "−2", "start": {"it_is": "an oxide ion", "its_anions": [{"atom": "O", "its_metals_(and_how_many_O_each_has)": "Zn at 1.91 Å (4 O), Zn at 1.92 Å (5 O), Zn at 2.01 Å (4 O), Zn at 2.21 Å (5 O)", "Bader_charge_e": -1.28}]}, "other_charges'_lowest_forms,_with_electrons_at_the_conduction_edge": {"0": {"away_Å": 2.8, "over_this_start,_with_that_move_but_no_barrier_eV": {"r²SCAN": 2.2, "HSE06": 2.63, "DD-PBE0": 3.59, "HISS": 3.67, "HSE06, relaxed": 2.75}}, "−1": {"away_Å": 0.1, "over_this_start,_with_that_move_but_no_barrier_eV": {"r²SCAN": 0.93, "HSE06": 1.66, "DD-PBE0": 2.21, "HISS": 2.33, "HSE06, relaxed": 1.5}}}, "search": "67 relaxations at neighbouring places, 58 NEBs and 54 saddles, some of which may be the same", "hops": [{"hop": "the spare oxide ion moves on", "the_spare's_place_moves,_whichever_O_takes_it,_by_Å": 1.72, "saddles_on_the_way": 1, "film's_change": {"furthest_move": "O by 1.72 Å", "move_over_0.5_Å": "3 O and 7 Zn", "bonds_broken": "9 Zn–O", "bonds_made": "7 Zn–O"}, "saddle": {"its_unstable_mode_moves_most": "O", "moving_O's_metals": "Zn at 1.87 Å (4 O), Zn at 1.98 Å (4 O), Zn at 2.06 Å (4 O), Zn at 2.32 Å (4 O)", "atoms_within_3.5_Å_of_the_moving_O_xyz": "O 0.00 0.00 0.00; Zn 1.28 0.87 1.05; Zn 0.56 -1.78 -0.65; Zn -1.75 0.26 -1.06; Zn -1.58 -1.01 1.38; Zn 1.06 0.82 -2.15; O -1.08 -1.46 -1.85; O 2.79 -0.34 0.97; O -3.01 -0.78 0.15; O -2.05 2.14 -1.13; O 2.76 1.36 -1.40; O -1.77 0.27 2.87; O -0.53 -2.24 2.53; O 1.49 2.56 1.70; O 1.31 -3.16 0.57; O 2.40 -1.96 -1.56", "imaginary_wavenumber_cm⁻¹": 143}, "end": {"it_is": "an oxide ion", "its_anions": [{"atom": "O", "its_metals_(and_how_many_O_each_has)": "Zn at 1.95 Å (4 O), Zn at 1.99 Å (4 O), Zn at 2.04 Å (4 O), Zn at 2.17 Å (4 O)", "Bader_charge_e": -1.3}]}, "end_over_the_start_eV": {"r²SCAN": 0.56, "HSE06": 0.61, "DD-PBE0": 0.64, "HISS": 0.65, "HSE06, relaxed": 0.62}, "barrier_eV": {"r²SCAN": 0.78, "HSE06": 0.87, "DD-PBE0": 0.92, "HISS": 0.97, "HSE06, relaxed": 0.88}, "barrier's_range_across_methods": {"eV": 0.19, "percent_of_their_mean": 21}, "zero-point_change_eV": -0.08, "rates": {"100 °C": {"prefactor_THz": 1500.0, "log10_of_the_rate_per_second": {"r²SCAN": 4.6, "HSE06": 3.4, "DD-PBE0": 2.8, "HISS": 2.1, "HSE06, relaxed": 3.3}, "range_in_decades": 2.5}, "250 °C": {"prefactor_THz": 1300.0, "log10_of_the_rate_per_second": {"r²SCAN": 7.6, "HSE06": 6.7, "DD-PBE0": 6.3, "HISS": 5.8, "HSE06, relaxed": 6.6}, "range_in_decades": 1.8}, "400 °C": {"prefactor_THz": 1200.0, "log10_of_the_rate_per_second": {"r²SCAN": 9.2, "HSE06": 8.6, "DD-PBE0": 8.2, "HISS": 7.8, "HSE06, relaxed": 8.5}, "range_in_decades": 1.4}}, "notes": ["Its prefactor is unusually large, as the modes are much softer at the saddle. The harmonic rate may be too high."]}, {"hop": "the spare oxide ion moves on", "the_spare's_place_moves,_whichever_O_takes_it,_by_Å": 4.58, "saddles_on_the_way": 3, "film's_change": {"furthest_move": "O by 2.17 Å", "move_over_0.5_Å": "10 O and 6 Zn", "bonds_broken": "1 Ga–O and 8 Zn–O", "bonds_made": "1 Ga–O and 6 Zn–O"}, "saddle": {"its_unstable_mode_moves_most": "Zn", "moving_O's_metals": "Zn at 1.86 Å (4 O), Zn at 1.93 Å (4 O), Zn at 1.94 Å (3 O)", "atoms_within_3.5_Å_of_the_moving_O_xyz": "O 0.00 0.00 0.00; Zn 1.72 -0.72 0.08; Zn -1.03 -0.45 1.57; Zn -0.60 1.84 0.01; O -2.71 -0.38 0.63; O 0.98 2.60 -0.58; Zn 1.55 1.79 -2.19; O 0.06 -1.52 2.87; O 2.06 -2.44 0.87; O 3.21 0.48 0.93; Zn -2.99 -1.19 -1.12; Zn 2.52 2.24 0.46; O -2.16 2.48 0.93; O -1.19 1.09 3.02", "imaginary_wavenumber_cm⁻¹": 26}, "end": {"it_is": "an oxide ion", "its_anions": [{"atom": "O", "its_metals_(and_how_many_O_each_has)": "Zn at 1.85 Å (3 O), Zn at 1.95 Å (4 O), Zn at 1.99 Å (4 O), Zn at 2.19 Å (5 O)", "Bader_charge_e": -1.26}]}, "end_over_the_start_eV": {"r²SCAN": 0.7, "HSE06": 0.82, "DD-PBE0": 0.86, "HISS": 0.99, "HSE06, relaxed": 0.82}, "barrier_eV": {"r²SCAN": 0.9, "HSE06": 1.0, "DD-PBE0": 1.03, "HISS": 1.09}, "barrier's_range_across_methods": {"eV": 0.19, "percent_of_their_mean": 19}, "zero-point_change_eV": -0.03, "rates": {"100 °C": {"prefactor_THz": 19.0, "log10_of_the_rate_per_second": {"r²SCAN": 1.1, "HSE06": -0.3, "DD-PBE0": -0.6, "HISS": -1.4}, "range_in_decades": 2.5}, "250 °C": {"prefactor_THz": 17.0, "log10_of_the_rate_per_second": {"r²SCAN": 4.6, "HSE06": 3.6, "DD-PBE0": 3.3, "HISS": 2.7}, "range_in_decades": 1.8}, "400 °C": {"prefactor_THz": 17.0, "log10_of_the_rate_per_second": {"r²SCAN": 6.5, "HSE06": 5.7, "DD-PBE0": 5.5, "HISS": 5.1}, "range_in_decades": 1.4}}, "notes": ["At the saddle, a run in relaxed HSE06 failed.", "Much of the cell rearranges on the way, so its barrier and prefactor may depend strongly on the cell's size."]}], "barriers_of_the_other_hops_that_were_found,_in_r²SCAN_at_the_lower_cutoff_eV": [0.99, 1.07], "notes": ["While its hops were searched, it settled 0.29 eV under the first search's lowest form, in r²SCAN, and they start from there.", "r²SCAN's search also met a minimum 0.52 eV under the start, with the defect 4.9 Å away and 7 of the atoms moved by over 0.5 Å."]}, {"charge": "0", "start": {"it_is": "a peroxide ion", "bonds": ["O–O at 1.500 Å"], "its_anions": [{"atom": "O", "its_metals_(and_how_many_O_each_has)": "Zn at 1.96 Å (4 O), Zn at 1.98 Å (5 O)", "Bader_charge_e": -0.71}, {"atom": "O", "its_metals_(and_how_many_O_each_has)": "Zn at 2.01 Å (4 O), Zn at 2.07 Å (5 O)", "Bader_charge_e": -0.69}]}, "other_charges'_lowest_forms,_with_electrons_at_the_conduction_edge": {"−1": {"away_Å": 2.8, "over_this_start,_with_that_move_but_no_barrier_eV": {"r²SCAN": -1.27, "HSE06": -0.96, "DD-PBE0": -1.37, "HISS": -1.34, "HSE06, relaxed": -1.25}}, "−2": {"away_Å": 2.8, "over_this_start,_with_that_move_but_no_barrier_eV": {"r²SCAN": -2.2, "HSE06": -2.63, "DD-PBE0": -3.59, "HISS": -3.67, "HSE06, relaxed": -2.75}}}, "search": "36 relaxations at neighbouring places, 16 NEBs and 22 saddles, some of which may be the same", "hops": [{"hop": "the O–O bond passes to another pair of O", "saddles_on_the_way": 1, "film's_change": {"furthest_move": "O by 1.21 Å", "move_over_0.5_Å": "3 O and 1 Zn", "bonds_broken": "1 In–O and 5 Zn–O", "bonds_made": "2 In–O, 2 Ga–O and 3 Zn–O"}, "saddle": {"its_unstable_mode_moves_most": "O", "bonds": ["O–O at 1.803 Å", "O–O at 2.069 Å"], "its_anions": [{"atom": "O", "its_metals_(and_how_many_O_each_has)": "Ga at 1.90 Å (5 O), Zn at 1.99 Å (4 O), Zn at 2.05 Å (5 O)", "Bader_charge_e": -0.95}, {"atom": "O", "its_metals_(and_how_many_O_each_has)": "Zn at 1.89 Å (4 O), Zn at 1.93 Å (5 O), Zn at 1.94 Å (4 O)", "Bader_charge_e": -1.1}, {"atom": "O", "its_metals_(and_how_many_O_each_has)": "Ga at 2.01 Å (5 O), Zn at 2.04 Å (5 O)", "Bader_charge_e": -0.67}], "moving_O's_metals": "Ga at 2.01 Å (5 O), Zn at 2.04 Å (5 O)", "atoms_within_3.5_Å_of_the_moving_O_xyz": "O 0.00 0.00 0.00; O 0.82 -1.51 0.54; Ga 1.96 -0.26 -0.34; Zn -2.01 -0.34 0.17; O -0.22 1.72 -1.13; Zn -0.23 2.75 0.51; O 1.81 -0.07 -2.14; O 2.70 1.21 0.56; Zn -0.37 -3.00 -0.21; O 1.09 0.15 2.84; O -0.65 -2.22 -2.05; O -1.96 -0.39 2.41; O -2.71 0.09 -1.67; Ga -0.61 0.75 3.09; Zn 1.07 -1.82 2.49; O -2.17 -2.39 0.52; Zn -2.01 2.16 -1.51; Zn 1.04 1.81 -2.59; O -0.98 2.33 2.27; Zn 0.80 -1.51 -3.05", "imaginary_wavenumber_cm⁻¹": 297}, "end": {"it_is": "a peroxide ion", "bonds": ["O–O at 1.541 Å"], "its_anions": [{"atom": "O", "its_metals_(and_how_many_O_each_has)": "Ga at 1.96 Å (5 O), Zn at 2.03 Å (4 O), Zn at 2.15 Å (5 O)", "Bader_charge_e": -0.78}, {"atom": "O", "its_metals_(and_how_many_O_each_has)": "Ga at 2.02 Å (5 O), Zn at 2.05 Å (5 O)", "Bader_charge_e": -0.68}]}, "end_over_the_start_eV": {"r²SCAN": 0.79, "HSE06": 0.98, "DD-PBE0": 1.02, "HISS": 1.13}, "barrier_eV": {"r²SCAN": 0.98, "HSE06": 1.43, "DD-PBE0": 1.52, "HISS": 1.8, "HSE06, relaxed": 1.43}, "barrier's_range_across_methods": {"eV": 0.82, "percent_of_their_mean": 58}, "zero-point_change_eV": -0.04, "rates": {"100 °C": {"prefactor_THz": 11.0, "log10_of_the_rate_per_second": {"r²SCAN": -0.2, "HSE06": -6.2, "DD-PBE0": -7.5, "HISS": -11.3, "HSE06, relaxed": -6.2}, "range_in_decades": 11.1}, "250 °C": {"prefactor_THz": 8.4, "log10_of_the_rate_per_second": {"r²SCAN": 3.5, "HSE06": -0.8, "DD-PBE0": -1.7, "HISS": -4.4, "HSE06, relaxed": -0.8}, "range_in_decades": 7.9}, "400 °C": {"prefactor_THz": 7.5, "log10_of_the_rate_per_second": {"r²SCAN": 5.6, "HSE06": 2.2, "DD-PBE0": 1.5, "HISS": -0.6, "HSE06, relaxed": 2.2}, "range_in_decades": 6.2}}, "notes": ["At the end, relaxing in HSE06 led to another structure, with a move of 1.1 Å, so that has no value."]}], "barriers_of_the_other_hops_that_were_found,_in_r²SCAN_at_the_lower_cutoff_eV": [1.08, 1.11], "notes": ["r²SCAN's search also met a minimum 0.45 eV under the start, with the defect 3.1 Å away and 15 of the atoms moved by over 0.5 Å. That may be a gain of the film's own.", "In r²SCAN, HSE06, DD-PBE0, HISS and relaxed HSE06, another charge's lowest form lies under the top of every hop that was found, so it may sooner change its charge in a film that has free electrons. Doing so in place may take more."]}], "note_on_the_runs": "A run of rough relaxations has up to four, with the time of all and the steps of the longest.", "run_times": ["rough r²SCAN relaxations of a search, in our DFT code, 28 runs (155 atoms): 226 to 1,313 s each on 4 vCPUs (AMD EPYC, AMD EPYC 9755, Intel Xeon).", "rough r²SCAN bands, with their saddles and descents, in our DFT code, 74 runs (155 atoms): 149 to 5,577 s each on 4 vCPUs (AMD EPYC, AMD EPYC 9755, Intel Xeon).", "r²SCAN saddle search and single point, in our DFT code, 3 runs (155 atoms): 373 to 399 s each on 8 vCPUs (AMD EPYC, Intel Xeon).", "single points in HSE06, DD-PBE0, HISS, with the search for lower states, in our DFT code, 6 runs (155 atoms): 36 to 50 s each on one H100.", "HSE06 saddle search and single point, in our DFT code, 2 runs (155 atoms): 26 to 39 s each on one H100.", "r²SCAN relaxation and single point, in our DFT code, 3 runs (155 atoms): 147 to 226 s each on 8 vCPUs (AMD EPYC, AMD EPYC 9755).", "HSE06 relaxation and single point, in our DFT code, 3 runs (155 atoms): 21 to 37 s each on one H100.", "the whole cell's rough r²SCAN force constants, by finite differences, in our DFT code, 8 runs (155 atoms): 157 to 198 s each on one H100.", "single points in r²SCAN, HSE06, DD-PBE0, HISS, with the search for lower states, in our DFT code, 4 runs (155 atoms): 37 to 76 s each on one H100."]}